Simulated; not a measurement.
{"formula": "Y3Cu4As4O2", "space_group": "I4/mmm", "property": "Bader charges", "method": {"name": "r²SCAN, with Bader's analysis of the density", "program": "our DFT code", "known_error": "In our tests on over 100 crystals, our DFT code's and VASP's mean charges of an element differed by 0.01 e in the median, and by about 0.3 e at most, in perchlorates, where our DFT code's match a calculation with all the electrons."}, "notes": ["Sites are numbered by element in the order of the structure's list, and are given only where an element's atoms differ by 0.05 e or more.", "A Bader charge is not an oxidation state: in a salt it's usually smaller, and in an alloy it also counts how the atoms share the space.", "Our own script averages the atoms' charges, and gives any maximum of the density on a bond between two like atoms of a non-metal or metalloid to those atoms.", "Electrons between the atoms, as in an electride, count as an atom's unless the density has a maximum there."], "structure": {"cell": {"a": 3.924, "c": 27.949}, "sites": [["Y", "2a", 0, 0, 0], ["Y", "4e", 0, 0, 0.289], ["Cu", "8g", 0, 0.5, 0.0999], ["As", "4e", 0, 0, 0.1499], ["As", "4e", 0, 0, 0.4536], ["O", "4d", 0, 0.5, 0.25]], "relaxed_in": "r²SCAN", "starting_structure": "a guess, made by putting other elements into a structure that a learned potential had relaxed, and scaling its cell"}, "values": {"mean_charges_e": {"Y": 2.01, "Cu": 0.14, "As": -0.94, "O": -1.42}, "charges_of_unlike_sites_e": {"Y1": 1.75, "Y2": 2.14}, "mean_basin_volumes_Å3": {"Y": 14.3, "Cu": 13.3, "As": 23.3, "O": 12.9}}, "ground_state": {"method": "r²SCAN", "program": "our DFT code", "energy_above_hull_meV_per_atom": 33, "magnetic_order": "none"}, "run_times": {"this_property": ["Our DFT code, r²SCAN single point with Bader charges (13 atoms, 400 k-points): 58 s on 4 vCPUs (Intel Xeon)."]}}